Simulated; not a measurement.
{"formula": "SrAu2F8", "space_group": "Pnnm", "property": "Bader charges", "method": {"name": "r²SCAN, with Bader's analysis of the density", "program": "our DFT code", "known_error": "In our tests on over 100 crystals, our DFT code's and VASP's mean charges of an element differed by 0.01 e in the median, and by about 0.3 e at most, in perchlorates, where our DFT code's match a calculation with all the electrons."}, "notes": ["A Bader charge is not an oxidation state: in a salt it's usually smaller, and in an alloy it also counts how the atoms share the space.", "Our own script averages the atoms' charges, and gives any maximum of the density on a bond between two like atoms of a non-metal or metalloid to those atoms.", "The values leave out spin–orbit coupling.", "The remaining notes are on the crystal's structure and ground state.", "In our tests on compounds of Rh, Ir, Pd, Pt or Au with oxygen or a halogen, the gap in r²SCAN was typically 30 to 50% narrower than HSE06's, which may itself be too wide.", "With spin–orbit coupling a gap in r²SCAN is usually too narrow, so it needn't be nearer the real one than the gap without."], "caution": "The crystal's structure or ground state is in some doubt; see the notes after the results.", "structure": {"cell": {"a": 5.497, "b": 11.499, "c": 5.823}, "sites": [["Sr", "2a", 0, 0, 0], ["Au", "4g", 0.1814, 0.3028, 0], ["F", "8h", 0.1622, 0.1799, 0.2258], ["F", "8h", 0.1985, 0.4219, 0.2327]], "relaxed_in": "r²SCAN", "starting_structure": "a guess, made by putting other elements into another crystal's structure, and relaxing or resizing it with learned potentials"}, "values": {"mean_charges_e": {"Sr": 1.77, "Au": 1.56, "F": -0.61}, "mean_basin_volumes_Å3": {"Sr": 17.0, "Au": 18.7, "F": 15.6}}, "ground_state": {"method": "r²SCAN", "program": "our DFT code", "energy_above_hull_meV_per_atom": 20, "magnetic_order": "none"}, "notes_on_the_results": {"notes": ["The basins leave out 3% of the cell, where the density is under 0.001 electrons per bohr³.", "The remaining notes are on the crystal's structure and ground state.", "The crystal's relaxation began in space group P2_1/c with 22 atoms in the primitive cell, and ended within 0.03 Å of the higher symmetry of space group Pnnm.", "The crystal lies 20 meV per atom above another structure of this formula, one built by analogy with a form of BaAu₂F₈, in space group I-4."]}, "run_times": {"this_property": ["Our DFT code, r²SCAN single point with Bader charges (22 atoms, 120 k-points): 16 s on 16 vCPUs (AMD EPYC)."]}}